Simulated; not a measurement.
{"reaction": "Sn(CH3)F3 + HF → SnF4 + CH4", "what": "Protolysis in the gas: the F of HF takes the place of CH3 on Sn, and that leaves with its H.", "about": "One reaction of two uncharged molecules in the gas. The first is a precursor for atomic layer or chemical vapour deposition, a fragment of one or the product of its earlier exchanges, and the other a co-reactant, etchant, by-product or radical that it may meet. Such reactions run where doses overlap, and are only analogues of those on a surface. The reaction was listed by rule, so the same pair may react faster in another way, and its molecules may never have been made. Each is taken as a monomer, though some, such as BH3 and many of Al's, dimerise. Formulas show which atoms are joined, and no multiple bonds.", "method": {"program": "PySCF 2.15.1, in Gaussian basis sets with density fitting. Elements beyond Kr have scalar-relativistic core potentials, and lighter ones no relativity.", "search": "The learned potential OrbMol-v2 searched each molecule's shapes, conformers and spins. It sought the path from random guesses with the bonds half made, and by drawing the free molecules together, and followed each saddle down on both sides. Isomers of one complex are taken to interconvert freely.", "structures": "The lowest few forms of each molecule and the lowest path's saddles were relaxed in ωB97X-D3(BJ), in def2-TZVP with def2-SVP on C and H. So were that path's intermediates, and the reactants' complex and the deepest one where the potential binds them by over 34 kJ/mol, in one whole spin. That functional also gave the harmonic vibrations (by finite differences), the dipoles, the Mayer bond orders and the Hirshfeld charges, whose free atoms are spherical, spin-restricted Hartree–Fock ones.", "energies": "Single points on those structures in def2-TZVPD, with no counterpoise correction. ωB97M-V is the main method, and each molecule has the spin that is lowest in it. Open shells are unrestricted, and so is a singlet saddle, pair's complex or molecule with a partly filled d shell, where ωB97X-D3(BJ) finds that lower. Those states were tested for stability only in that functional, from which the others start. The d⁰ molecules of Cr, Ru and Os were tested too, unless a doubt says otherwise, but are taken as open shells only where all four functionals prefer that by 8 kJ/mol or more, since exact exchange favours it. Other singlet molecules are restricted and untested. r²SCAN has no exact exchange, and usually puts barriers too low. Spin–orbit coupling is left out, but for the levels of free O, OH and halogen atoms, which are from separate first-order PBE0 runs in our DFT code.", "CCSD(T)": "On restricted Hartree–Fock orbitals with a frozen core, in def2-TZVPP, plus MP2's change on going to def2-QZVPP. It isn't extrapolated to a complete basis. Transition metals' outer s and p shells, and the d shells of Ga to Br and In to I, are correlated in these valence bases with no counterpoise correction, which overbinds their saddles and complexes (by up to 26 kJ/mol, or 39%, in a few tests in MP2).", "thermal_terms": "Ideal gases at 1 bar, of rigid rotors with unscaled harmonic vibrations, each in one conformer. The entropy of modes under about 100 cm⁻¹ is damped by Grimme's formula. All the methods share these terms.", "rates": "Transition-state theory from the free reactants over each saddle, with Eckart's tunnelling. That is in series with their meeting, as hard spheres 5 Å across, and with the products' parting, by detailed balance with such a meeting (or for a single product, with its falling apart at kT/h). They're forward rates, in the limit of high pressure, with any complex in a steady state. An error of 10 kJ/mol changes one eightfold at 300 °C. The shared entropies' error can be tenfold too, and isn't in the spread."}, "known_errors": ["Against measurements on small molecules, ωB97M-V missed three of our five marks. Its reaction enthalpies are off by 7 kJ/mol on average (8%) in 27 cases with no transition metal, which passed, and by 20 (24%) in 14 with one, which missed. Its 16 rates of abstraction are off threefold on average, which passed. Its 12 other rates are off twentyfold, and their changes between like cases by 106%, which missed. The worst are its only two of transition metals: Ti(NMe2)4 with NH3 is ten million times too slow, for no known reason, and Fe(CO)4 with H2, which changes spin, 20,000 times too fast. Its 20 activation energies are off by 7 kJ/mol (42%), which missed. In that order CCSD(T), which lacks that Ti case, is off by 6%, 16%, elevenfold, eightfold and 21%. Four more cases have no calculated rate. Nearly all the rates are of silanes and germanes, and none is of Mo, W, Ru, Rh or Ir, nor of an exchange between centres, a silylation, an addition to an oxo or a transfer of O.", "In 47 random cases with a rate, most of them small, a separate search from other random starts gave one over ten times higher in 1 (2%), by 300,000 times, and over ten times lower in 2.", "DFT refines only the potential's lowest saddle for a stage, unless that fails. "], "molecules": {"Sn(CH3)F3": {"spin": "singlet", "reacting_bonds": ["Sn–C 2.09 Å, order 1.09"], "charges_e": ["Sn +0.82"], "dipole_D": 4.65, "symmetry_number": 3}, "HF": {"spin": "singlet", "reacting_bonds": ["H–F 0.93 Å, order 0.97"], "dipole_D": 1.9, "symmetry_number": 1}, "SnF4": {"spin": "singlet", "reacting_bonds": ["Sn–F 1.88 Å, order 0.91"], "charges_e": ["Sn +0.98"], "dipole_D": 0.01, "symmetry_number": 12}, "CH4": {"spin": "singlet", "reacting_bonds": ["H–C 1.10 Å, order 1.00"], "dipole_D": 0.0, "symmetry_number": 12}}, "reaction_enthalpy_at_298_K_kJ_mol": {"ωB97M-V": -16.8, "PW6B95-D3(BJ)": -17.8, "PBE0-D3(BJ)": -11.7, "r²SCAN-D4": -25.9, "CCSD(T)": -15.2, "range": "14.2 kJ/mol, 81% of their mean size", "signs": "agree"}, "of_which_zero_point_kJ_mol": 3.3, "reaction_entropy_at_298_K_J_mol_K": -21.2, "ωB97M-V_reaction_free_energy_at_1_bar_kJ_mol": {"100 °C": -9.2, "200 °C": -7.4, "300 °C": -5.4, "400 °C": -3.3}, "paths": [{"whole_spin": "singlet", "tries": 192, "path": "The lowest found. A lower one may exist.", "stages": [{"saddle_between": "the reactants' complex and the products' complex, by descents in DFT", "imaginary_mode_cm-1": "1195i", "enthalpy_over_the_free_reactants_at_298_K_kJ_mol": {"ωB97M-V": 117.5, "PW6B95-D3(BJ)": 120.5, "PBE0-D3(BJ)": 112.4, "r²SCAN-D4": 93.0, "CCSD(T)": 125.1, "range": "32.1 kJ/mol, 28% of their mean size", "signs": "agree"}, "of_which_zero_point_kJ_mol": -2.1, "entropy_at_298_K_J_mol_K": -147.9, "parting": ["Sn–C 2.29 Å, order 0.70", "H–F 1.23 Å, order 0.36"], "forming": ["Sn–F 2.09 Å, order 0.48", "H–C 1.35 Å, order 0.46"], "charge_on_the_first_reactants_atoms_e": 0.09, "structure_Å": "Sn 0.00 0.00 0.00; C -0.93 -0.14 2.08; H -0.63 0.03 3.13; H -1.26 -1.19 2.02; H -1.77 0.55 1.89; F 0.23 1.66 -0.86; F -1.70 -0.50 -0.70; F 1.05 -1.43 -0.64; F 1.44 0.49 1.44; H 0.37 0.23 1.98"}], "lowest_complexes_found": [{"what": "the reactants' complex", "enthalpy_over_the_free_reactants_at_298_K_kJ_mol": {"ωB97M-V": -30.0, "PW6B95-D3(BJ)": -27.6, "PBE0-D3(BJ)": -27.6, "r²SCAN-D4": -34.1, "range": "6.5 kJ/mol, 22% of their mean size", "signs": "agree"}, "entropy_at_298_K_J_mol_K": -112.2, "parting": ["Sn–C 2.09 Å, order 1.10", "H–F 0.95 Å, order 0.90"], "forming": ["Sn–F 2.82 Å, order 0.14", "H–C 3.47 Å, order 0.00"], "charge_on_the_first_reactants_atoms_e": -0.01}]}], "rates": {"°C": [100, 200, 300, 400], "log10_rate_constant_cm3_per_molecule_and_s": {"ωB97M-V": [-30.1, -26.6, -24.3, -22.6], "PW6B95-D3(BJ)": [-30.5, -26.9, -24.6, -22.8], "PBE0-D3(BJ)": [-29.4, -26.1, -23.8, -22.2], "r²SCAN-D4": [-26.7, -23.9, -22.1, -20.7], "CCSD(T)": [-31.2, -27.5, -25.0, -23.2], "range": [4.5, 3.6, 2.9, 2.5]}, "ωB97M-V_log10_chance_per_collision": [-20.8, -17.4, -15.1, -13.4], "ωB97M-V_limited_at_300_°C_by": "a saddle", "ωB97M-V_tunnelling_factor_at_the_highest_saddle": [2.9, 1.9, 1.5, 1.3]}, "run_times": ["search over shapes, conformers and spins, with the learned potential OrbMol-v2, 4 runs (2 to 8 atoms): 9 to 18 s each on 4 vCPUs (AMD EPYC, Intel Xeon).", "ωB97X-D3(BJ) relaxations and vibrations, and single points in four functionals, in PySCF, 2 runs (5 to 8 atoms): 96 to 185 s each on 8 vCPUs (AMD EPYC).", "ωB97X-D3(BJ) relaxations and vibrations, and single points in four functionals, in PySCF, 2 runs (2 to 5 atoms): 10 to 15 s each on 4 vCPUs (AMD EPYC).", "search for a reaction's path, with the learned potential OrbMol-v2, 2 runs (10 atoms): 132 to 252 s each on 16 vCPUs (Intel Xeon).", "ωB97X-D3(BJ) saddle search and vibrations, and single points in four functionals, in PySCF (10 atoms): 1,012 s on 8 vCPUs (AMD EPYC).", "ωB97X-D3(BJ) relaxation of a complex, its vibrations, and single points in four functionals, in PySCF (10 atoms): 429 s on 8 vCPUs (AMD EPYC).", "CCSD(T) in a triple-zeta basis, and MP2 in that and a quadruple-zeta one, in PySCF (10 atoms): 877 s on 16 vCPUs (AMD EPYC).", "CCSD(T) in a triple-zeta basis, and MP2 in that and a quadruple-zeta one, in PySCF, 2 runs (5 to 8 atoms): 144 to 265 s each on 8 vCPUs (AMD EPYC).", "CCSD(T) in a triple-zeta basis, and MP2 in that and a quadruple-zeta one, in PySCF, 2 runs (2 to 5 atoms): 4 to 7 s each on 4 vCPUs (AMD EPYC)."]}